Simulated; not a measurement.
{"property": "binding of a point defect to a dislocation", "host": "Mo", "host_structure": "bcc", "dislocation": "1/2⟨111⟩ 71° mixed dislocation", "burgers_vector": "1/2⟨111⟩, 2.71 Å long", "line": "⟨111⟩", "glide_plane": "{110}", "defect": "Sc in place of Mo", "series": ["Substitutes for Mo, and its vacancy, at the 1/2⟨111⟩ 71° mixed dislocation in Mo, by defect", "Sc in place of Mo at the dislocations of Mo, by dislocation", "Substitutional Sc at the 1/2⟨111⟩ 71° mixed dislocation in bcc elements, by host"], "definition": "The defect's energy in the perfect crystal less that at its best place found at the core, each over the same cell without it, so that a positive value means attraction. The defect is defined by the atoms added and removed, and may take any shape.", "cell": "A periodic cell of 609 atoms, 8.1 Å long along the line, has two straight dislocations of opposite sign. Each lies 22 Å from the nearest other, and the cell was strained to cancel its mean normal stresses across the line, which leaves shear stresses of up to 0.6 GPa. One dislocation takes the defect.", "method": "Plane-wave PAW DFT in our DFT code, at 0 K, with no vibrations or spin–orbit coupling. Every run has a cutoff of 330 eV (the middle of its fade, and below the program's default for many elements) and Gaussian smearing of 0.25 eV. PBEsol relaxed the structures, at its own lattice. The values in r²SCAN and RPBE are single points on those, scaled to each one's own volume. Each supercell's energy follows our DFT code's search for lower electronic states, magnetic ones included. The reference is a perfect supercell of 216 atoms with the same length along the line. Forces are under 0.02 eV/Å, with the atoms over 11 Å across the line from the defect held, on a 1×1×2 k-mesh that is shifted by a quarter step. Half-shifted meshes of 2×2×8 and 3×3×8 in the two cells, run from the same moments with no new search, change PBEsol's binding by +0.11 eV, which is added to each method's value. They also decide between places within 0.08 eV.", "search": "At the core the learned potential PET-MAD made 33 relaxations, from unlike sites and from random leaps. DFT relaxed 5 structures: the lowest of those and some sites picked for their strain or bonding. The perfect crystal was searched likewise, with 1 in DFT.", "known_errors": "This kind of calculation narrowly missed its check against measurements. r²SCAN gave 9 of 13 bindings within a factor of 1.5 (median error 18%), while H in Al, N in Fe, O in Ta and Ag in Al were 36 to 70% too weak. Differences between like cases had 13 of 16 signs right, but a median error of 53%, where 50% was allowed. That covers only the hosts Al, Fe, Ni, Cu, Ag, Ta and W. In a test with embedded-atom potentials, this cell bound a vacancy 9% more strongly in W and 9% more strongly in Fe than a cell over twice as wide. In 5 DFT repeats, a line at least half as long again changed the binding by 0.015 eV (3%) on average. In 11 random cases, a search twice as wide and from another seed changed none by over 0.03 eV (3%). On nine bindings in Al, Cu, Mo and W, eight of them in smaller cells, r²SCAN in VASP differed by 0.012 eV (2%) on average, and by at most 0.035 eV (9%). On 27 in Al, Nb and Ta it differed by 0.029 eV (4%) on average, and most for Fe, whose moments differed too: by 0.12 eV (14%) in Ta, and by 0.23 eV in Nb, where our DFT code found no binding. In 58 tests of r²SCAN, PBEsol and RPBE on small cells, these settings gave forces within 0.5% of those at 600 eV with the default cores.", "binding_energy_eV": {"PBEsol": 0.61, "r²SCAN": 0.73, "RPBE": 0.68}, "agreement": "All find attraction. They span 0.12 eV, or 18% of their mean size.", "by_place": {"about": "PBEsol's binding at each unlike place that it relaxed, on the relaxations' mesh, plus the finer meshes' change of the best place's binding. So the other rows can be 0.1 eV off.", "columns": ["x from the core's middle (Å)", "y", "the clean site's volume (% over the crystal's)", "nearest atoms", "binding (eV)"], "rows": [[-1.4, 1.8, 12.4, "14 Mo at 2.75–3.43 Å", 0.61], [-4.2, 2.0, 4.0, "14 Mo at 2.73–3.32 Å", 0.24], [-18.5, 0.2, 0.0, "14 Mo at 2.75–3.14 Å", 0.09, "between the dislocations"], [0.0, -2.8, -4.9, "14 Mo at 2.62–3.09 Å", -0.15], [1.1, -0.4, -3.1, "10 Mo at 2.48–3.05 Å", -0.29]]}, "structures_in_PBEsol": {"about": "Of the main states. Atoms are given in Å from the guest, with z along the line, and at the core y normal to {110}. The crystal's nearest neighbours are 2.71 Å apart. A Löwdin charge depends on its basis, and suits only a comparison of the two places.", "clean_core": {"atoms_unlike_the_crystal's_by_common_neighbour_analysis_in_2.71_ang_of_line": {"other": 4}}, "at_the_core": {"ang_from_the_core's_middle": 2.3, "side": "away from the extra half-plane (stretched)", "clean_site's_Voronoi_volume_percent_over_the_crystal's": 12.4, "nearest_atoms": "14 Mo at 2.75–3.43 Å", "ang_off_its_site": 0.16, "host_atoms_that_moved_over_0.3_bonds": 0, "Lowdin_charge_e": 0.23, "moment_added_to_the_cell_muB": 0.0, "atoms": ["Sc 0.00 0.00 0.00", "Mo 0.23 -2.44 -1.25", "Mo 1.48 2.19 -0.80", "Mo -0.14 0.06 2.78", "Mo -1.38 2.25 0.93", "Mo -0.13 0.02 -2.81", "Mo 0.20 -2.41 1.51", "Mo -2.11 -2.18 0.68", "Mo -2.94 0.15 -1.02", "Mo -1.35 2.20 -1.80", "Mo 1.44 2.13 1.94", "Mo 3.05 0.08 1.19", "Mo -2.91 0.16 1.70", "Mo 3.03 0.08 -1.52", "Mo 2.51 -2.31 -0.37", "Mo -2.11 -2.17 -2.03"]}, "in_the_perfect_crystal": {"nearest_atoms": "14 Mo at 2.76–3.13 Å", "ang_off_its_site": 0.0, "host_atoms_that_moved_over_0.3_bonds": 0, "Lowdin_charge_e": 0.14, "moment_added_to_the_cell_muB": 0.0, "atoms": ["Sc 0.00 0.00 0.00", "Mo -2.60 0.00 -0.92", "Mo 2.60 0.00 0.92", "Mo -1.30 -2.25 0.92", "Mo 1.30 2.25 -0.92", "Mo -1.30 2.25 0.92", "Mo 1.30 -2.25 -0.92", "Mo 0.00 0.00 -2.76", "Mo 0.00 0.00 2.76", "Mo -1.28 2.21 -1.81", "Mo 1.28 -2.21 1.81", "Mo -2.56 0.00 1.81", "Mo 2.56 0.00 -1.81", "Mo -1.28 -2.21 -1.81", "Mo 1.28 2.21 1.81"]}}, "run_times": ["PBEsol relaxation of the host alone in the dipole's cell, with a search for lower electronic states, in our DFT code (609 atoms): 175 s on one H200.", "a search of a defect's sites and shapes, with the learned potential PET-MAD, 2 runs (216 to 609 atoms): 72 to 88 s each on 16 vCPUs (AMD EPYC).", "PBEsol relaxation of the defect in the dipole's cell, with a search for lower electronic states, in our DFT code, 5 runs (609 atoms): 176 to 192 s each on one H100.", "PBEsol single point of the host alone in the dipole's cell, on a finer mesh, in our DFT code (609 atoms): 94 s on one H100.", "PBEsol single point of the defect in the dipole's cell, on a finer mesh, in our DFT code (609 atoms): 164 s on one H100.", "r²SCAN single point of the defect in the dipole's cell, with a search for lower electronic states, in our DFT code (609 atoms): 290 s on one H100.", "r²SCAN single point of the host alone in the dipole's cell, with a search for lower electronic states, in our DFT code (609 atoms): 256 s on one H100.", "RPBE single point of the defect in the dipole's cell, with a search for lower electronic states, in our DFT code (609 atoms): 160 s on one H100.", "RPBE single point of the host alone in the dipole's cell, with a search for lower electronic states, in our DFT code (609 atoms): 140 s on one H200.", "PBEsol relaxation of the host alone in the perfect supercell, with a search for lower electronic states, in our DFT code (216 atoms): 694 s on 16 vCPUs (AMD EPYC).", "PBEsol relaxation of the defect in the perfect supercell, with a search for lower electronic states, in our DFT code (216 atoms): 1,422 s on 16 vCPUs (AMD EPYC).", "PBEsol single point of the host alone in the perfect supercell, on a finer mesh, in our DFT code (216 atoms): 24 s on one H100.", "PBEsol single point of the defect in the perfect supercell, on a finer mesh, in our DFT code (216 atoms): 28 s on one H200.", "r²SCAN single point of the defect in the perfect supercell, with a search for lower electronic states, in our DFT code (216 atoms): 2,076 s on 16 vCPUs (AMD EPYC).", "r²SCAN single point of the host alone in the perfect supercell, with a search for lower electronic states, in our DFT code (216 atoms): 1,395 s on 16 vCPUs (AMD EPYC).", "RPBE single point of the defect in the perfect supercell, with a search for lower electronic states, in our DFT code (216 atoms): 1,204 s on 16 vCPUs (AMD EPYC).", "RPBE single point of the host alone in the perfect supercell, with a search for lower electronic states, in our DFT code (216 atoms): 748 s on 16 vCPUs (AMD EPYC)."]}